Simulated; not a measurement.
{"series": "Paramagnetic Hg on a cation's site, where that cation's formal charge and the defect's charge add to +3, with S = 1/2", "what_changes": "the host or the site, and with them perhaps the atom that holds the spin", "about": "These values are gathered from the members' own records, and the series may have further members that aren't given here. A pair of members is compared in the methods that have both. The methods disagree on it if two put it in opposite orders, each by more than any stated margin, and it's otherwise too close to tell if one is within that margin. Signs are counted likewise. A percentage is null where the mean size is within the margin. Agreement between methods doesn't show that they're right.", "quantities": [{"quantity": "the isotropic hyperfine coupling of ¹⁹⁹Hg, in MHz"}, {"quantity": "the net spin in the space that is nearer to the guest than to any other atom, in electrons", "methods_and_checks": ["These are calculated by DFT in VASP, in HSE06, a dielectric-dependent PBE0, r²SCAN and PBEsol, all at HSE06's static structure, with no spin–orbit coupling. Even in the hybrids, a small isotropic part can be off by tens of per cent or more for that reason, as each record's tests on radicals show. Each cell has one k-point. For the same spin density a coupling goes as 1/S. Against measured couplings, HSE06's median error in size was 7% for nuclei other than transition-metal guests' own, which passed our check, and 39% for those, which missed it: d³ and d⁵ ions were too small, and the d⁷ and d⁸ ions of Co, Ni and Cu too large."], "members": [{"member": "Hg_Al(0) in wurtzite AlN", "HSE06": 0.097, "DD-PBE0": 0.098, "r²SCAN": 0.102, "PBEsol": 0.11}, {"member": "Hg_Al(0) in α-Al₂O₃", "note": "its own record has a further note. The energy changes little in HSE06 as the spin is shared otherwise among its atoms, so a real centre may share it otherwise, or show an average.", "HSE06": 0.245, "DD-PBE0": 0.252, "r²SCAN": 0.235, "PBEsol": 0.23}, {"member": "Hg_Ga(0) in crystalline InGaZnO₄, with Ga and Zn ordered in rows", "HSE06": 0.191, "DD-PBE0": 0.193, "r²SCAN": 0.18, "PBEsol": 0.178}, {"member": "Hg_Ga(0) in wurtzite GaN", "HSE06": 0.077, "DD-PBE0": 0.079, "r²SCAN": 0.072, "PBEsol": 0.068}, {"member": "Hg_Ga(0) in zinc-blende GaP", "note": "its one k-point may be rough; its spin is spread widely", "HSE06": 0.052, "DD-PBE0": 0.045, "r²SCAN": 0.044, "PBEsol": 0.037}, {"member": "Hg_Ga(0) in β-Ga₂O₃", "note": "on site 2 of Ga's 2 kinds (6 O at a mean 2.00 Å in the crystal)", "HSE06": 0.259, "DD-PBE0": 0.262, "r²SCAN": 0.253, "PBEsol": 0.249}, {"member": "Hg_Ge(-1) in rutile GeO₂", "HSE06": 0.312, "DD-PBE0": 0.314, "r²SCAN": 0.297, "PBEsol": 0.285}, {"member": "Hg_Hf(-1) in monoclinic HfO₂", "HSE06": 0.194, "DD-PBE0": 0.196, "r²SCAN": 0.197, "PBEsol": 0.198}, {"member": "Hg_In(0) in bixbyite In₂O₃", "note": "on site 2 of In's 2 kinds (6 O at a mean 2.19 Å in the crystal)", "HSE06": 0.209, "DD-PBE0": 0.211, "r²SCAN": 0.209, "PBEsol": 0.209}, {"member": "Hg_Mg(+1) in rock-salt MgO", "HSE06": 0.233, "DD-PBE0": 0.237, "r²SCAN": 0.228, "PBEsol": 0.224}, {"member": "Hg_Si(-1) in α-quartz SiO₂", "HSE06": 0.233, "DD-PBE0": 0.244, "r²SCAN": 0.225, "PBEsol": 0.223}, {"member": "Hg_Si(-1) in β-Si₃N₄", "HSE06": 0.149, "DD-PBE0": 0.15, "r²SCAN": 0.148, "PBEsol": 0.148}, {"member": "Hg_Sn(-1) in rutile SnO₂", "HSE06": 0.282, "DD-PBE0": 0.284, "r²SCAN": 0.273, "PBEsol": 0.263}, {"member": "Hg_Ti(-1) in rutile TiO₂", "note": "never the lowest charge", "HSE06": 0.256, "DD-PBE0": 0.243, "r²SCAN": 0.234, "PBEsol": 0.216}, {"member": "Hg_Ti(-1) in tetragonal SrTiO₃", "note": "its own record has a further note; never the lowest charge", "HSE06": 0.274, "DD-PBE0": 0.267, "r²SCAN": 0.256, "PBEsol": 0.243}, {"member": "Hg_Zr(-1) in monoclinic ZrO₂", "note": "a small coupling of Zr is rough; never the lowest charge", "HSE06": 0.191, "DD-PBE0": 0.195, "r²SCAN": 0.196, "PBEsol": 0.197}], "agreement": {"margin": 0.02, "all methods": {"on_each_member's_sign": {"agree": 16, "disagree": 0}, "on_each_pair's_order": {"agree": 92, "disagree": 0, "too_close_to_tell": 28}}, "DD-PBE0 against HSE06": {"on_each_member's_sign": {"agree": 16, "disagree": 0}, "on_each_pair's_order": {"agree": 100, "disagree": 0, "too_close_to_tell": 20}, "mean_difference": 0.001, "mean_absolute_difference_as_percent_of_the_mean_size": 2.2, "mean_absolute_difference_in_changes_between_members_as_percent_of_their_mean_size": 6.8}, "r²SCAN against HSE06": {"on_each_member's_sign": {"agree": 16, "disagree": 0}, "on_each_pair's_order": {"agree": 99, "disagree": 0, "too_close_to_tell": 21}, "mean_difference": -0.00656, "mean_absolute_difference_as_percent_of_the_mean_size": 4.0, "mean_absolute_difference_in_changes_between_members_as_percent_of_their_mean_size": 10.6}, "PBEsol against HSE06": {"on_each_member's_sign": {"agree": 16, "disagree": 0}, "on_each_pair's_order": {"agree": 93, "disagree": 0, "too_close_to_tell": 27}, "mean_difference": -0.011, "mean_absolute_difference_as_percent_of_the_mean_size": 6.8, "mean_absolute_difference_in_changes_between_members_as_percent_of_their_mean_size": 18.6}}}]}